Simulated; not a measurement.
{"formula": "FrLa2CuS4", "space_group": "Cmcm", "property": "orbital make-up of the electronic states", "method": {"name": "r²SCAN+rVV10, with Löwdin's projections of the states", "program": "our DFT code", "known_error": "In our tests on 61 crystals, our DFT code and VASP agreed within 0.05 eV on a centre and 1 point on a share nine times in ten, but another choice of orbitals often changes a share by 10 to 60% of itself, and typically moves a centre by 0.1 eV, or by 0.3 for an early metal's d and 0.7 for a metal's p."}, "notes": ["Our DFT code projects the states on free atoms' orbitals, made orthogonal by Löwdin's method, and our own script averages over energy, so counts and shares are approximate.", "A shell's centre is the mean energy of the middle 80% of its filled states, over all its element's atoms, and its marks are the means around their 10% and 90% points. Its count includes its share of the bonds, so a formally empty shell has one too.", "Energies are from the valence-band top, and states are counted down to −12 eV, or −17 for La 5d and S 3p. A shell may have gaps between its marks, so its centre is a mean and needn't be a level. Weight in a distant band can pull a mark far out, and the centre too.", "The shares of the highest filled and the lowest empty state are means over any states that are degenerate with them. Those within 0.3 eV can differ, since a flatter band nearby can outweigh that state.", "The rest of the states lies in shells that aren't named, such as most elements' outer s, or in no orbital, as between the atoms. Most metals' empty p shells aren't projected on, so their neighbours' counts and shares take in part of that weight.", "The d shell of La is wide enough to take in part of the neighbours' states, so its weight in the filled states can be too high.", "The f shell of La is empty in the free atom, so its count is mixed in from other states, and its weight in the filled states depends much on the projection.", "r²SCAN puts the empty f levels of La too low, so their share of the lowest empty states can be too high.", "The values leave out spin–orbit coupling.", "The remaining notes are on the crystal's structure and ground state.", "Nearly all the compounds of Fr from which the hull is built are copies of like elements' compounds, so a missing competing phase is likelier than usual.", "r²SCAN+rVV10 puts Cu's and Ag's filled d levels too high, so such a compound's gap is typically 0.6 to 1.1 eV too narrow, and can close."], "structure": {"cell": {"a": 4.177, "b": 14.71, "c": 14.209}, "sites": [["Fr", "4c", 0, 0.1015, 0.25], ["La", "8f", 0, 0.3655, 0.0588], ["Cu", "4c", 0, 0.8295, 0.25], ["S", "4a", 0, 0, 0], ["S", "4c", 0, 0.4118, 0.25], ["S", "8f", 0, 0.256, 0.611]], "relaxed_in": "r²SCAN+rVV10", "starting_structure": "a guess, made by putting other elements into another crystal's structure, with its cell estimated from like compounds, by learned potentials and a fit to DFT's volumes"}, "values": {"filled_shells": {"La 5d": {"electrons_per_atom": 1.8, "centre_eV": null, "lower_mark_eV": null, "upper_mark_eV": -1.4}, "La 4f": {"electrons_per_atom": 0.2, "centre_eV": -1.77, "lower_mark_eV": -3.8, "upper_mark_eV": -0.4}, "Cu 3d": {"electrons_per_atom": 9.7, "centre_eV": -1.58, "lower_mark_eV": -3.2, "upper_mark_eV": -0.5}, "S 3p": {"electrons_per_atom": 4.9, "centre_eV": -2.59, "lower_mark_eV": -4.1, "upper_mark_eV": -1.0}}, "shares_within_0.3_eV_of_the_valence_band_top_percent": {"Cu 3d": 48, "S 3p": 43, "La 4f": 3, "La 5d": 2, "the rest": 4}, "shares_within_0.3_eV_of_the_conduction_band_bottom_percent": {"La 5d": 74, "S 3p": 8, "La 4f": 8, "Cu 3d": 1, "the rest": 9}, "shares_of_the_highest_filled_state_percent": {"Cu 3d": 45, "S 3p": 45, "La 4f": 3, "La 5d": 2, "the rest": 6}, "shares_of_the_lowest_empty_state_percent": {"La 5d": 74, "S 3p": 7, "La 4f": 4, "Cu 3d": 2, "the rest": 12}}, "ground_state": {"method": "r²SCAN+rVV10", "program": "our DFT code", "energy_above_hull_meV_per_atom": 0, "magnetic_order": "none"}, "notes_on_the_results": {"notes": ["Part of La 5d lies far down, among the s bands, which pull its lower mark down to −12.2 eV, and can pull its centre too, which comes out at −3.84 eV, so neither is given as a value."]}, "run_times": {"this_property": ["Our DFT code, r²SCAN+rVV10 single point with density of states (16 atoms, 108 k-points, 784-point k-mesh for the density of states): 80 s on 16 vCPUs (AMD EPYC)."]}}